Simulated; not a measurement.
{"title": "H dissolved in CoSi, between its sites and at its vacancies", "series": ["H in silicides, at vacancies", "H in silicides, between the sites", "Light impurities in CoSi, at Co vacancies", "Light impurities in CoSi, at Si vacancies", "Light impurities in CoSi, between the sites"], "method": "Plane-wave PAW DFT in VASP 6.6.1, in a neutral periodic cell of the ideal crystal, of fixed size, with no spin–orbit coupling. The supercells have no spin, though PBEsol tested the guest's main structures for a moment. The learned potentials PET-OMat-S 1.0 and PET-MAD-S 1.6 proposed structures and shaped the optimiser's steps, and give none of the values. r²SCAN relaxed them with quicker settings: a coarse 2×2×2 k-mesh, a smearing of 0.2 eV, a cutoff of 400 eV, and softer PAW datasets, some with fewer semicore shells. Those also gave the guest's force constants, by central differences with the host held still. Its final energies are single points at 500 eV, with the recommended or harder datasets, on a 5×5×5 mesh in the coarse mesh's density (Harris's energy), extrapolated from a smearing of 0.1 eV to none. For those each structure was given any symmetry that it had within 0.1 Å, and stretched to those datasets' lattice, which was relaxed at 800 eV. r²SCAN+rVV10, PBEsol and RPBE gave single points at those structures on the coarse mesh, stretched to each one's own lattice (for r²SCAN+rVV10 only to first order, by the pressure), and take r²SCAN's correction for the mesh and its force constants. Each relaxed its own gases and elements.", "search": "Each potential relaxed the guest from starts all over the crystal and within 2.8 Å of each vacancy, and shook the lowest forms. Forms with a neighbour of another element in the vacancy, and the guest at that neighbour's site, were also sought. r²SCAN screened the unlike low ones by single points, and relaxed the likeliest. A lower form can be missed, and the guest meets no other defect or guest. Twenty random cases were searched again, harder and from another seed but with the same potentials. They gave no lower interstitial, and one trap that was 0.04 eV lower. ", "definitions": "A solution energy is that of putting one guest atom in the crystal, in the lowest form found, and is positive where that costs energy. It's static unless it has the zero-point energies, of the guest and the gas alone. At a vacancy the guest may take the empty site or lie beside it, and the removed atom joins its own pure element (hexagonal close-packed Co; diamond-cubic Si), so those energies are lower in a crystal that is poor in that element, and the sites are not for one equilibrium. A binding energy is that gained when an interstitial guest meets a vacancy that is already there. A solubility is the guests per host atom in equilibrium with 1 bar of each named gas, for an ideal gas and guests that don't meet. Above about −2 it only says how far the guest's activity must fall for the solution to be dilute, and any compound that the guest forms with the host would cap it. Values at a temperature count the guest's own harmonic vibrations and its equivalent places, but not the host's vibrations, expansion, melting or changes of phase, which can be worth a decade or two. A relaxation volume is the defect's swelling of the crystal at a fixed shape: the rise in the cell's pressure times its volume, over the bulk modulus for an even scaling of the perfect crystal. A free crystal's can differ much where the crystal is anisotropic or its atoms shift under pressure, and a small one even in sign. The strain energy is roughly what the even swelling would release, and hasn't been taken off.", "known_errors": "We found no sound measurement for this sort of guest and host, so these values are unchecked. In tests, a still finer mesh moved solution and binding energies by up to 0.07 eV (6%) in eight cases, harder datasets at 600 eV by up to 0.04 eV (1%) in six, and a self-consistent density moved five solution energies by up to 0.03 eV (1%). Seventeen metals' vacancies were within 3% of a second program's. The fine mesh's own correction can be 0.6 eV (20 to 60%), so the other methods, which borrow it, aren't wholly independent. The cell's size wasn't tested. Relaxation volumes come from the coarse mesh, and were up to 12% off for five interstitials, and probably about 20% for copper's vacancy, though one doubtful test gave 50%.", "host": {"name": "CoSi", "structure": "FeSi type", "space_group": "P2_13 (198)", "r²SCAN lattice constants, Å": [4.384, 4.384, 4.384], "r²SCAN bulk modulus, under a uniform stretch with no relaxation, GPa": 252, "supercell": "128 sites, about 12 Å or more from their images", "formation energy, eV per atom": {"r²SCAN": -0.51, "r²SCAN+rVV10": -0.53, "PBEsol": -0.74, "RPBE": -0.56}, "r²SCAN mean Bader charges, e": {"Co": -0.54, "Si": 0.54}}, "forms": {"as an interstitial": {"solution energy, eV": {"from H₂ gas": {"static": {"r²SCAN": 0.88, "r²SCAN+rVV10": 0.84, "PBEsol": 0.6, "RPBE": 0.94}, "with zero-point energies": {"r²SCAN": 0.96, "r²SCAN+rVV10": 0.92, "PBEsol": 0.68, "RPBE": 1.02}}}, "agreement": "r²SCAN, r²SCAN+rVV10, PBEsol and RPBE put the static solution energy from H₂ gas from 0.60 to 0.94 eV, a spread of 39% of r²SCAN's value.", "log₁₀ of the solubility in this form": {"under H₂": {"100 °C": {"r²SCAN": -16.0, "r²SCAN+rVV10": -15.5, "PBEsol": -12.4, "RPBE": -16.9}, "400 °C": {"r²SCAN": -10.6, "r²SCAN+rVV10": -10.3, "PBEsol": -8.6, "RPBE": -11.1}, "800 °C": {"r²SCAN": -8.1, "r²SCAN+rVV10": -7.9, "PBEsol": -6.8, "RPBE": -8.4}}}, "r²SCAN's lowest form": {"form": "The guest lies 1.65 Å from the nearest site, which is one of Co.", "guest's nearest atoms' distances, Å": {"Co": [1.65, 1.65, 1.65], "Si": [2.07, 2.07, 2.07]}, "guest's Bader charge, e": -0.27, "guest's Bader volume, Å³": 2.7, "quanta of the guest's vibrations, meV": [134, 146, 146], "relaxation volume, Å³": 2.3, "strain energy of the fixed cell, eV": 0.0, "atoms around the guest (x y z from it, Å)": "Co 0.44 0.84 -1.36; Co 1.36 -0.44 0.84; Co -0.84 -1.36 -0.44; Si -0.93 -0.50 1.78; Si 0.50 1.78 0.93; Si -1.78 0.93 -0.50; Si 1.34 -1.34 -1.34; Si 0.49 -2.70 0.89; Si 2.70 0.89 -0.49; Si -0.89 -0.49 -2.70; Co -1.75 1.75 1.75; Co -3.03 -0.44 0.83; Co -0.83 3.03 -0.44; Co 0.44 0.83 3.03"}}, "at the Co vacancy": {"lone vacancy's formation energy, eV": {"r²SCAN": 1.25, "r²SCAN+rVV10": 1.32, "PBEsol": 1.63, "RPBE": 1.38}, "solution energy, with the making of the vacancy, eV": {"from H₂ gas": {"static": {"r²SCAN": 1.9, "r²SCAN+rVV10": 1.93, "PBEsol": 1.99, "RPBE": 2.08}, "with zero-point energies": {"r²SCAN": 1.95, "r²SCAN+rVV10": 1.98, "PBEsol": 2.05, "RPBE": 2.13}}}, "binding energy, eV": {"static": {"r²SCAN": 0.23, "r²SCAN+rVV10": 0.24, "PBEsol": 0.24, "RPBE": 0.24}, "with zero-point energies": {"r²SCAN": 0.26, "r²SCAN+rVV10": 0.26, "PBEsol": 0.26, "RPBE": 0.26}}, "agreement": "r²SCAN, r²SCAN+rVV10, PBEsol and RPBE put the static binding energy from 0.23 to 0.24 eV, a spread of 4% of r²SCAN's value.", "log₁₀ of the vacancies per host atom that would trap half of the guests": {"100 °C": {"r²SCAN": -4.3, "r²SCAN+rVV10": -4.3, "PBEsol": -4.4, "RPBE": -4.3}, "400 °C": {"r²SCAN": -2.8, "r²SCAN+rVV10": -2.8, "PBEsol": -2.8, "RPBE": -2.8}, "800 °C": {"r²SCAN": -2.1, "r²SCAN+rVV10": -2.1, "PBEsol": -2.1, "RPBE": -2.1}}, "in r²SCAN": {"form": "The guest lies 1.38 Å from the nearest site, which is one of Co. Site with no atom of its own within 0.7 Å: Co (1.4 Å from the guest).", "guest's nearest atoms' distances, Å": {"Co": [1.6, 1.66], "Si": [2.08]}, "guest's Bader charge, e": -0.19, "guest's Bader volume, Å³": 3.4, "quanta of the guest's vibrations, meV": [83, 126, 167], "relaxation volume, Å³": -0.5, "strain energy of the fixed cell, eV": 0.0, "atoms around the guest (x y z from it, Å)": "Co -1.15 0.42 1.03; Co 0.99 1.32 -0.19; Si -1.12 1.36 -1.11; Si 1.93 -0.86 -0.26; Si -0.30 -1.73 1.21; Si 1.11 0.52 2.02; Si 1.02 0.46 -2.38; Si -2.54 -0.86 -0.23; Si -0.29 2.72 1.15; Co 1.00 -2.95 -0.18; Co 1.94 -1.71 2.01; Co -0.26 -0.79 3.30; Si -1.12 -3.06 -1.04; Co 3.22 0.47 1.10; Co -1.15 0.46 -3.25; Co 1.92 -1.71 -2.36"}}, "at the Si vacancy": {"lone vacancy's formation energy, eV": {"r²SCAN+rVV10": 2.9, "PBEsol": 3.14, "RPBE": 2.51}, "solution energy, with the making of the vacancy, eV": {"from H₂ gas": {"static": {"r²SCAN": 2.23, "r²SCAN+rVV10": 2.33, "PBEsol": 2.4, "RPBE": 2.2}, "with zero-point energies": {"r²SCAN": 2.29, "r²SCAN+rVV10": 2.38, "PBEsol": 2.47, "RPBE": 2.26}}}, "binding energy, eV": {"static": {"r²SCAN": 1.39, "r²SCAN+rVV10": 1.41, "PBEsol": 1.34, "RPBE": 1.25}, "with zero-point energies": {"r²SCAN": 1.41, "r²SCAN+rVV10": 1.43, "PBEsol": 1.36, "RPBE": 1.26}}, "log₁₀ of the vacancies per host atom that would trap half of the guests": {"100 °C": {"r²SCAN": -19.4, "r²SCAN+rVV10": -19.7, "PBEsol": -18.7, "RPBE": -17.4}, "400 °C": {"r²SCAN": -10.9, "r²SCAN+rVV10": -11.1, "PBEsol": -10.5, "RPBE": -9.8}, "800 °C": {"r²SCAN": -7.0, "r²SCAN+rVV10": -7.1, "PBEsol": -6.7, "RPBE": -6.3}}, "in r²SCAN": {"form": "The guest lies 1.05 Å from the nearest site, which is one of Si. Site with no atom of its own within 0.7 Å: Si (1.0 Å from the guest).", "guest's nearest atoms' distances, Å": {"Co": [1.7, 1.7, 1.7]}, "guest's Bader charge, e": -0.18, "guest's Bader volume, Å³": 3.7, "quanta of the guest's vibrations, meV": [127, 127, 135], "relaxation volume, Å³": -1.3, "strain energy of the fixed cell, eV": 0.0, "atoms around the guest (x y z from it, Å)": "Co 0.28 -1.55 -0.64; Co -0.64 -0.28 1.55; Co 1.55 0.64 0.28; Si 0.19 1.96 1.53; Si -1.96 -1.53 0.19; Si 1.53 -0.19 -1.96; Si 2.41 -1.59 0.22; Si 1.59 -0.22 2.41; Si 0.22 -2.41 1.59; Co -2.91 0.67 0.28; Co 0.28 2.91 -0.67; Co -0.67 -0.28 -2.91; Si -1.92 2.72 0.18; Si -2.72 -0.18 -1.92; Si 0.18 1.92 -2.72; Co -1.94 1.94 -1.94"}}}, "run_times": ["a perfect crystal, relaxed in r²SCAN in VASP, 4 runs (2 to 8 atoms): 74 to 259 s each on 32 vCPUs (AMD EPYC, Intel Xeon).", "a perfect crystal, relaxed in PBEsol in VASP, 3 runs (2 to 8 atoms): 35 to 140 s each on 32 vCPUs (AMD EPYC, Intel Xeon).", "a perfect crystal, relaxed in RPBE in VASP, 3 runs (2 to 8 atoms): 33 to 172 s each on 32 vCPUs (AMD EPYC, Intel Xeon).", "a perfect crystal, relaxed in r²SCAN+rVV10 in VASP, 3 runs (2 to 8 atoms): 77 to 322 s each on 32 vCPUs (AMD EPYC, Intel Xeon).", "a reference gas, relaxed in r²SCAN in VASP, with its vibrations (2 atoms): 197 s on 16 vCPUs (AMD EPYC).", "a reference gas, relaxed in PBEsol in VASP, with its vibrations (2 atoms): 195 s on 16 vCPUs (AMD EPYC).", "a reference gas, relaxed in RPBE in VASP, with its vibrations (2 atoms): 90 s on 16 vCPUs (AMD EPYC).", "a reference gas, relaxed in r²SCAN+rVV10 in VASP, with its vibrations (2 atoms): 550 s on 16 vCPUs (AMD EPYC).", "single points in r²SCAN and r²SCAN+rVV10 in VASP, with Bader charges by critic2, and r²SCAN's levels on the fine mesh, 10 runs (127 to 129 atoms): 2,757 to 10,111 s each on 32 vCPUs (AMD EPYC, Intel Xeon).", "a PBEsol single point in VASP, on the coarse mesh, 10 runs (127 to 129 atoms): 608 to 1,196 s each on 16 vCPUs (AMD EPYC, Intel Xeon).", "a RPBE single point in VASP, on the coarse mesh, 10 runs (127 to 129 atoms): 884 to 1,345 s each on 16 vCPUs (AMD EPYC, Intel Xeon).", "a search for forms and paths with the learned potential PET-OMat-S 1.0, which only proposes structures (129 atoms): 883 s on 8 vCPUs (Intel Xeon).", "a search for forms and paths with the learned potential PET-MAD-S 1.6, which only proposes structures (129 atoms): 2,088 s on 8 vCPUs (Intel Xeon).", "the choice of the next runs, with any further paths from the learned potential PET-OMat-S 1.0, 9 runs: 1 to 4 s each on 4 vCPUs (AMD EPYC, Intel Xeon).", "a r²SCAN single point in VASP, to screen a proposed structure, 27 runs (127 to 129 atoms): 747 to 2,610 s each on 16 vCPUs (AMD EPYC, Intel Xeon).", "a r²SCAN relaxation in VASP, with the guest's force constants, 5 runs (128 to 129 atoms): 1,942 to 2,508 s each on 32 vCPUs (AMD EPYC, Intel Xeon).", "a r²SCAN search for a saddle in VASP, with the guest's force constants and a descent to its ends, 4 runs (129 atoms): 4,278 to 19,986 s each on 32 vCPUs (AMD EPYC).", "PBEsol single points in VASP, with and without spin, 4 runs (128 to 129 atoms): 2,020 to 3,611 s each on 16 vCPUs (AMD EPYC).", "a search for single sites' forms with the learned potential PET-MAD-S 1.6, which only proposes structures, 2 runs (127 atoms): 418 to 723 s each on 4 vCPUs (AMD EPYC).", "a search for single sites' forms with the learned potential PET-OMat-S 1.0, which only proposes structures, 2 runs (127 atoms): 180 to 318 s each on 4 vCPUs (AMD EPYC).", "a r²SCAN relaxation in VASP, 2 runs (127 atoms): 1,200 to 1,360 s each on 32 vCPUs (AMD EPYC).", "a search for the guest's forms at a vacancy with the learned potential PET-OMat-S 1.0, which only proposes structures, 4 runs (128 atoms): 114 to 348 s each on 8 vCPUs (AMD EPYC, Intel Xeon).", "a search for the guest's forms at a vacancy with the learned potential PET-MAD-S 1.6, which only proposes structures, 2 runs (128 atoms): 188 to 264 s each on 8 vCPUs (AMD EPYC, Intel Xeon)."]}